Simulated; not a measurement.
{"film": "amorphous In–Ga–Zn oxide (In:Ga:Zn = 1:1:2)", "defect": "an added N₂ molecule", "series": "N₂ molecules in amorphous In–Ga–Zn oxide (In:Ga:Zn = 1:1:2), from site to site", "method": "Plane-wave PAW DFT in our DFT code, at the one k-point (¼, ¼, ¼) and at the film's own fixed lattice. r²SCAN found the structures, with the middle of a smooth cutoff at 330 eV in the searches and then at 540 eV. HSE06, DD-PBE0 and HISS are single points at those structures, at 510 eV. DD-PBE0 has 1/ε∞ = 0.28 of exact exchange, by the film's calculated ε∞, and HISS is a double range-separated hybrid. An even number of electrons was relaxed without spin, and then tested for a lower magnetic state in r²SCAN, but not in the hybrids. \"HSE06, relaxed\" is no single point, but has each structure converged again in HSE06. At each charge DFT relaxed starting structures about the site. Where a first round of those gave a form of the wanted sort, with an even number of electrons, a learned potential proposed more. The lowest form of that sort was taken, which needn't be the lowest in the cell. Where hops were searched, it then settled, step by step, into any lower minimum that it reaches with its charge kept, either over less than 0.2 eV or, if that minimum is no hop away, by a way no higher than its lowest hop. The film wasn't annealed about it. Only whole, neutral N₂ was searched. The first starts lay within about 3.5 Å of the chosen O, and were followed wherever they relaxed to. No dispersion correction was added, which would lower a molecule's energy in the film. Its turning and rattling are treated as harmonic vibrations, which is crude in a wide void. A hop moves the defect by over 1.5 Å, or changes which anions are bonded to each other. It keeps its charge all the way, and in r²SCAN has a barrier back of at least 0.15 eV. Ways on which the charge leaves for a band weren't aimed at, and don't count. A hop may only cross the void that it's in, and leaving that can take several times as much, so the lowest doesn't show how mobile it is. It starts beside its cell's widest void, so the barriers to leaving that are probably higher than those between narrower places. A hop's barrier is r²SCAN's highest saddle over the start, with no zero-point energy or correction for images. Where it has several, those within 0.1 eV of that one were tested too, and some lower ones, as where its prefactor is large. Its rate adds the waiting time over any of them that lengthens the wait by a quarter or more in some method. An untested one may still be the slowest. A rate is along that one way, and counts no time in any minimum but the start. A hop's end may fall further. A single hop may be undone, so these aren't the activation energies of diffusion. Climbing-image nudged elastic bands (NEBs) ran towards the likeliest neighbouring minima. A saddle was sought at each hump, and any that converged was relaxed down both sides, until saddles, or NEBs with no hump, joined the two ends, or a few rounds had run. The lowest hops found are given, with each sort of end in turn. Rates are from harmonic transition-state theory with quantum modes and no thermal expansion, times Skodje and Truhlar's tunnelling factor for a parabolic barrier. A prefactor is one saddle's rate divided by exp(−barrier/kT), so it includes the zero-point energy, which the barrier leaves out. Every method's rate has r²SCAN's prefactor, in which any other mode within 15 cm⁻¹ of zero counts as 15. The modes are the whole cell's, at the lower cutoff. Structures and charges are r²SCAN's. A way that was still unjoined after a few rounds of NEBs was dropped, unless those put it under every joined hop, in which case more were run. In, Ga and Zn count as bonded to O, F or N within 2.65, 2.35 and 2.5 Å, and to Cl within 0.35 more. Two anions are bonded within 2.1 Å, or 2.3 with Cl. A metal's count of O leaves out an added O₂. Its bond to O is broken or made if it passes that length by 0.15 Å on both sides.", "film's_making": "The film is modelled by 8 cubic, periodic and stoichiometric cells of 162 atoms, with no surface and no hydrogen of their own. A learned potential cooled each from a melt, at 30 K/ps from 1,900 to 700 K, at no pressure. Most compositions were cooled more slowly, but those like this one then tend to crystallise. r²SCAN relaxed the cells to zero pressure, though a cube keeps a shear stress of about 1 GPa, and aged them: it put a vacancy (neutral, and +2) or a proton at each O, or a hydride beside each metal atom, relaxed, undid that and relaxed again, and kept any form that was over 0.04 eV lower with no O–O or metal–metal bond. A wider search can still find lower ones. A sputtered or ALD film isn't made so, and its structure may differ.", "known_errors": "At 14 sites of seven such defects in two compositions, r²SCAN's search was repeated with about twice the starts and paths. Two, of F and Cl in an O's place, found lower starts and hadn't ended. Of the others' 14 lowest barriers, eight stayed within 0.05 eV, and six fell, by 3 to 23%, so a lower hop is often missed. Converged again in cells four times as large, in r²SCAN at the lower cutoff, 13 barriers moved by 0.06 eV (root mean square; 4% of their mean), and one of them by about 20%. Another, which moves 26 atoms, didn't converge there. At the same structures, 94 r²SCAN barriers, none of them O₂'s, differed in VASP by 0.05 eV (root mean square; 4% of their mean), and the oxide ion's by 9%. Against the RPA at the same structures, 131 barriers of F, Cl, N₂ and the oxide ion differed by 8% in r²SCAN, 4% in HSE06, 5% in DD-PBE0 and 14% in HISS (root mean squares, over their mean of 1.3 eV). These defects' prefactors weren't tested, and nor was the harmonic approximation.", "lab_check": "We know of no measured barrier or rate that is surely this defect's, so these values are unchecked.", "cell": {"atoms": "In18 Ga18 Zn36 O90", "side_Å": 12.79, "film's_density_g/cm³": 5.67}, "site": "cell 2, site 116, an O that was chosen beside its cell's widest void", "charges": [{"charge": "0", "start": {"it_is": "an N₂ molecule", "bonds": ["N–N at 1.096 Å"], "its_anions": [{"atom": "N", "its_metals_(and_how_many_O_each_has)": "none", "Bader_charge_e": -0.08}, {"atom": "N", "its_metals_(and_how_many_O_each_has)": "none", "Bader_charge_e": 0.0}]}, "search": "12 relaxations at neighbouring places, 9 NEBs and 7 saddles, some of which may be the same", "hops": [{"hop": "N₂ moves to another place", "its_move_Å": 4.85, "saddles_on_the_way": 2, "film's_change": {"furthest_move": "N by 4.86 Å", "move_over_0.5_Å": "2 N, 2 O and 1 In", "bonds_broken": "2 In–O and 1 Zn–O", "bonds_made": "2 In–O and 1 Zn–O"}, "saddle": {"its_unstable_mode_moves_most": "N", "bonds": ["N–N at 1.100 Å"], "its_anions": [{"atom": "N", "its_metals_(and_how_many_O_each_has)": "In at 2.59 Å (5 O)", "Bader_charge_e": -0.03}, {"atom": "N", "its_metals_(and_how_many_O_each_has)": "Zn at 2.35 Å (4 O)", "Bader_charge_e": -0.06}], "atoms_within_3.5_Å_of_the_moving_N_xyz": "N 0.00 0.00 0.00; N 0.53 -0.95 0.12; Zn -0.90 -1.92 -1.47; In 0.81 1.00 2.24; O -2.23 -1.31 -0.20; O 2.36 0.70 0.97; O -1.40 0.38 2.38; Zn 2.75 0.09 -0.74; O 0.65 -1.54 -2.54; O -0.14 3.08 -1.16; In -3.13 0.14 1.14; O 2.25 1.37 -2.08; Ga -0.97 3.23 0.46; O -2.54 2.25 0.33; O -0.09 2.80 2.00; O -2.02 -0.81 -2.74", "imaginary_wavenumber_cm⁻¹": 92}, "end": {"it_is": "an N₂ molecule", "bonds": ["N–N at 1.095 Å"], "its_anions": [{"atom": "N", "its_metals_(and_how_many_O_each_has)": "none", "Bader_charge_e": 0.0}, {"atom": "N", "its_metals_(and_how_many_O_each_has)": "In at 2.64 Å (5 O)", "Bader_charge_e": -0.12}]}, "end_over_the_start_eV": {"r²SCAN": 0.91, "HSE06": 0.9, "DD-PBE0": 0.87, "HISS": 0.78, "HSE06, relaxed": 0.9}, "barrier_eV": {"r²SCAN": 1.91, "HSE06": 1.96, "DD-PBE0": 1.94, "HISS": 1.93, "HSE06, relaxed": 1.95}, "barrier's_range_across_methods": {"eV": 0.05, "percent_of_their_mean": 3}, "zero-point_change_eV": 0.06, "rates": {"100 °C": {"prefactor_THz": 0.36, "log10_of_the_rate_per_second": {"r²SCAN": -14.2, "HSE06": -14.9, "DD-PBE0": -14.6, "HISS": -14.5, "HSE06, relaxed": -14.7}, "range_in_decades": 0.7}, "250 °C": {"prefactor_THz": 0.49, "log10_of_the_rate_per_second": {"r²SCAN": -6.7, "HSE06": -7.2, "DD-PBE0": -7.0, "HISS": -6.9, "HSE06, relaxed": -7.0}, "range_in_decades": 0.5}, "400 °C": {"prefactor_THz": 0.56, "log10_of_the_rate_per_second": {"r²SCAN": -2.5, "HSE06": -2.9, "DD-PBE0": -2.8, "HISS": -2.7, "HSE06, relaxed": -2.8}, "range_in_decades": 0.4}}}], "barriers_of_the_other_hops_that_were_found,_in_r²SCAN_at_the_lower_cutoff_eV": [2.38, 2.55, 3.73]}], "note_on_the_runs": "A run of rough relaxations has up to four, with the time of all and the steps of the longest.", "run_times": ["rough r²SCAN relaxations of a search, in our DFT code, 3 runs (164 atoms): 518 to 886 s each on 4 vCPUs (AMD EPYC, Intel Xeon).", "rough r²SCAN bands, with their saddles and descents, in our DFT code, 9 runs (164 atoms): 462 to 4,198 s each on 4 vCPUs (AMD EPYC, Intel Xeon).", "r²SCAN saddle search and single point, in our DFT code (164 atoms): 342 s on 8 vCPUs (AMD EPYC 9755).", "single points in HSE06, DD-PBE0, HISS, with the search for lower states, in our DFT code, 2 runs (164 atoms): 38 to 46 s each on one H100.", "HSE06 saddle search and single point, in our DFT code (164 atoms): 36 s on one H100.", "r²SCAN relaxation and single point, in our DFT code (164 atoms): 317 s on 8 vCPUs (AMD EPYC 9755).", "HSE06 relaxation and single point, in our DFT code (164 atoms): 23 s on one H100.", "the whole cell's rough r²SCAN force constants, by finite differences, in our DFT code, 2 runs (164 atoms): 196 to 225 s each on one H100."]}